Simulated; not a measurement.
{"film": "Rh", "about": "The clean faces of a conductor for atomic layer deposition.", "method": "Plane-wave PAW DFT, with no Hubbard U or spin–orbit coupling. rev-vdW-DF2 made the structures, and the other functionals are single points on those. Each energy had a search for lower electronic states, and is extrapolated to no smearing. optB88-vdW is close kin to rev-vdW-DF2, so their agreement shows little, and RPBE has no dispersion, which leaves layered and molecular crystals strained or unbound. Each slab is at least 12 Å thick, with the same ending on both sides and its middle held, and was shaken and relaxed in the face's smallest cell, so no larger reconstruction was searched. optB88-vdW and RPBE have spin on a slab only where rev-vdW-DF2 found a moment. Only the close-packed face and one stepped face were tried. The indices are those of a cell with sides of 3.811, 3.811 and 3.811 Å.", "lab_check": "These surface energies and work functions haven't been checked against measurements.", "crystal_in_rev-vdW-DF2": {"space_group": "Fm-3m (225)", "cell_of_the_indices": {"a_Å": 3.811, "b_Å": 3.811, "c_Å": 3.811, "alpha": 90.0, "beta": 90.0, "gamma": 90.0}}, "faces": [{"face": "(111)", "outer_planes_as_cut_with_their_depths_in_Å": "Rh 0.0; Rh 2.2; Rh 4.4; Rh 6.6", "cell_in_Å²": 6.3, "surface_energy_in_J/m²": {"rev-vdW-DF2": 2.42, "r²SCAN+rVV10": 2.67, "optB88-vdW": 2.28, "RPBE": 1.8}, "work_function_in_eV": {"rev-vdW-DF2": 5.42, "r²SCAN+rVV10": 5.22, "optB88-vdW": 5.43, "RPBE": 4.97}, "largest_move_in_rev-vdW-DF2_in_Å": 0.05, "magnetic_in": ["r²SCAN+rVV10"]}, {"face": "(211)", "outer_planes_as_cut_with_their_depths_in_Å": "Rh 0.0; Rh 0.8; Rh 1.6; Rh 2.3", "cell_in_Å²": 17.8, "surface_energy_in_J/m²": {"rev-vdW-DF2": 2.75, "r²SCAN+rVV10": 3.03, "optB88-vdW": 2.59, "RPBE": 2.11}, "work_function_in_eV": {"rev-vdW-DF2": 5.14, "r²SCAN+rVV10": 4.9, "optB88-vdW": 5.16, "RPBE": 4.67}, "largest_move_in_rev-vdW-DF2_in_Å": 0.14, "magnetic_in": ["r²SCAN+rVV10"]}], "lowest": {"rev-vdW-DF2": "(111)", "r²SCAN+rVV10": "(111)", "optB88-vdW": "(111)", "RPBE": "(111)"}, "lowest_slab_in_rev-vdW-DF2": {"cell": {"a_Å": 2.695, "b_Å": 2.695, "c_Å": 27.0, "alpha": 90.0, "beta": 90.0, "gamma": 120.0}, "fractional_positions": "Rh 0.3331 0.6666 0.2239; Rh 0.6664 0.3334 0.3040; Rh 0.9995 0.0000 0.3848; Rh 0.3333 0.6667 0.4667; Rh 0.6671 0.3335 0.5486; Rh 0.0003 0.0001 0.6295; Rh 0.3333 0.6664 0.7095"}, "run_times": ["rev-vdW-DF2 relaxation of a slab, 2 runs (7 to 17 atoms): 12 to 27 s each on 16 vCPUs (AMD EPYC).", "rev-vdW-DF2 single point, with a search for lower electronic states, 2 runs (7 to 17 atoms): 33 to 57 s each on 16 vCPUs (AMD EPYC).", "r²SCAN+rVV10 single point, with a search for lower electronic states, 2 runs (7 to 17 atoms): 109 to 450 s each on 16 vCPUs (AMD EPYC).", "optB88-vdW single point, with a search for lower electronic states, 2 runs (7 to 17 atoms): 9 to 18 s each on 16 vCPUs (AMD EPYC).", "RPBE single point, with a search for lower electronic states, 2 runs (7 to 17 atoms): 8 to 13 s each on 16 vCPUs (AMD EPYC)."]}